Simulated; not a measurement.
{"property": "the binding of an adsorbed atom to a step, and its effect on the step's energy", "crystal": "bcc Mo", "terrace": "(110)", "step": "the step along [1-11]", "guest": "S", "series": ["Adsorbed atoms at the step along [1-11] on Mo(110), by the guest", "S adsorbed at steps, by the surface and its step"], "method": "Plane-wave PAW DFT in VASP 6.6.1, in r²SCAN+rVV10, PBEsol and RPBE, with the datasets S and Mo_pv (made for PBE), a cutoff of 400 eV and 0.3 eV of first-order Methfessel–Paxton smearing, from which the energies are extrapolated to none. In rVV10, b is 11.95. PBEsol relaxed the atoms, keeping their symmetry, until no force passed 0.019 eV/Å, with rough real-space projectors and 8 k-points in the whole zone. Each method's energy is a single point on that structure, stretched to the method's own bulk lattice, on 18 k-points in PBEsol and as dense a mesh in the others. The runs have no spin. There is no spin–orbit, zero-point or thermal term. No reconstruction was tried, though some real faces and edges have one. The slab is a (5 4 -1) vicinal face of 69 atoms, about 5 layers thick with its lowest 33 atoms held, whose terraces are 11.5 Å wide. It has one guest in each 8.1 Å along the steps. All sites share that cell and k-mesh, and the single points have a dipole correction.", "definitions": "The guest was relaxed from 4 hollow, bridge and top sites in the terrace's middle, and from 7 at the step: the hollows beside its edge or its foot, which is the lower terrace's first bare row, and the edge's bridges and tops. Of those starts, 2 were stopped after at most 15 steps, while still moving and over 0.5 eV above the lowest at the same place. Starts that ended alike are listed once, and one that slid to a repeat of a terrace's site nearer to a step is left out, though it can lie lower. Up to three sites at each place, within 0.15 eV of its lowest, then had each method's single point. No vibrations were calculated, so some sites may be saddles. Sites under the surface, at kinks or in place of a host's atom weren't tried, and may lie lower. The binding is the lowest energy in the terrace's middle less the lowest at the step, so a positive one means that the guest gathers at steps. The ratio of occupancies is the Boltzmann factor of that alone, for dilute guests in equilibrium. The change in the step's energy is for moving one guest from the terraces to each 8.1 Å of step. Distances are PBEsol's, with the edge and the terrace's plane taken at the unrelaxed sites, and neighbours' coordinates are along the step, across it towards the lower terrace, and up from the terrace. A change in the work function is from the clean slab's, is converged only to about 0.04 eV, and is left out where a run's density hadn't settled enough for that.", "known_errors": "This method missed our check against 30 observations of whether a guest gathers at steps, which asked it to beat always guessing steps. The sign of r²SCAN+rVV10's binding was right in 27 of the 29 that it was run on, and PBEsol's and RPBE's in 28 of 30, exactly as many as by that guess. Every wrong sign was that of a binding within about 0.06 eV of zero, and r²SCAN+rVV10's for Fe in Pt compared unlike magnetic states. The test is weak: only two of the observed guests stay on terraces, several were seen as rows and not as single atoms, and it doesn't test the binding's size. Those counts are for our usual k-mesh. On a denser one, r²SCAN+rVV10's binding of S on Cu(100) goes from just under zero to 0.02 eV, which makes that sign wrong too. The cell's size is the largest numerical error that we found. In PBEsol tests of guests on Cu, Mo and Ru, terraces about 1.5 times as wide moved the binding by 0.01 to 0.12 eV, which is 5 to 40% of those over 0.1 eV. From five to seven layers, that of Cu in Mo ranged from 0.30 to 0.35 eV. From five to eight, that of In in Cu fell from 0.13 to 0.09 eV, though on a denser k-mesh only from 0.11 to 0.10. Denser meshes moved four guests' bindings by at most 0.02 eV (17%), but that of S on a thinner slab of Cu(100) from 0.03 to 0.06 eV. For 40 guests on Cu and Ag that we chose for their sensitivity to the mesh, one 1.4 times as dense each way as our usual one moved the bindings by a median of 0.03 eV and by at most 0.05 eV, and those over 0.1 eV by 4 to 30%. On Al, a mesh 1.7 times as dense each way as our usual one moved them by up to 0.05 eV, which took that of Ag from 0.25 to 0.20 eV (20%). Relaxing in each method moved those of In and O on Cu, which have no spin, by under 0.01 eV (5%). In r²SCAN+rVV10 it lowered that of Mo in Cu, whose moment differs between methods, by 0.03 eV (19%). Randomly moved starts found no lower site in four cases.", "binding_to_the_step_eV": {"r²SCAN+rVV10": -0.14, "PBEsol": -0.09, "RPBE": -0.08}, "agreement": "The methods agree on its sign, and their range is 59% of their mean.", "lowest_at_the_step": {"r²SCAN+rVV10": "site 3, or site 4, within 0.05 eV", "PBEsol": "site 4, or site 3, within 0.05 eV", "RPBE": "site 3"}, "check_of_the_k_mesh": "On the relaxations' mesh, which is about 1.5 times as coarse each way, PBEsol's binding changes by +10 meV (11%), and its energies relative to the terrace by up to 35 meV. The values' own mesh usually errs by much less.", "log10_of_the_ratio_of_the_best_step_site's_occupancy_to_the_best_terrace_site's": {"25 °C": {"r²SCAN+rVV10": -2.3, "PBEsol": -1.6, "RPBE": -1.3}, "200 °C": {"r²SCAN+rVV10": -1.4, "PBEsol": -1.0, "RPBE": -0.8}, "400 °C": {"r²SCAN+rVV10": -1.0, "PBEsol": -0.7, "RPBE": -0.6}}, "change_in_the_step's_energy_at_this_coverage_meV_per_ang": {"r²SCAN+rVV10": 17, "PBEsol": 12, "RPBE": 9}, "clean_step_energy_from_thicker_slabs_meV_per_ang": {"r²SCAN+rVV10": 179, "PBEsol": 168, "RPBE": 142}, "sites": [{"site": 1, "place": "on the terrace", "nearest_atoms": "3 Mo of the terrace at 2.36 to 2.59 Å", "above_the_terrace's_plane_ang": 1.62, "energy_relative_to_the_lowest_on_the_terrace_eV": {"r²SCAN+rVV10": 0.0, "PBEsol": 0.0, "RPBE": 0.0}}, {"site": 2, "place": "on the terrace", "nearest_atoms": "4 Mo of the terrace at 2.36 to 2.82 Å", "above_the_terrace's_plane_ang": 1.62, "energy_relative_to_the_lowest_on_the_terrace_eV": {"r²SCAN+rVV10": 0.0, "PBEsol": 0.0, "RPBE": 0.0}, "neighbours_from_the_guest_ang": ["Mo -1.06 1.25 -1.70", "Mo 0.87 -1.44 -1.69", "Mo 1.67 1.17 -1.63", "Mo -1.85 -1.36 -1.64"]}, {"site": 3, "place": "at the step", "nearest_atoms": "2 Mo of the edge at 2.41 Å and 1 Mo of the terrace at 2.43 Å", "beyond_the_edge_ang": -0.9, "above_the_edge_ang": 1.6, "energy_relative_to_the_lowest_on_the_terrace_eV": {"r²SCAN+rVV10": 0.14, "PBEsol": 0.12, "RPBE": 0.08}, "change_in_the_work_function_eV": {"PBEsol": 0.23}}, {"site": 4, "place": "at the step", "nearest_atoms": "1 Mo of the terrace at 2.45 Å, 1 Mo of the edge at 2.47 Å and 2 Mo of the foot at 2.49 to 2.50 Å", "beyond_the_edge_ang": 2.32, "above_the_edge_ang": -0.38, "energy_relative_to_the_lowest_on_the_terrace_eV": {"r²SCAN+rVV10": 0.17, "PBEsol": 0.09, "RPBE": 0.21}, "change_in_the_work_function_eV": {"PBEsol": 0.03}, "neighbours_from_the_guest_ang": ["Mo -0.45 1.53 -1.86", "Mo -0.49 -2.41 0.20", "Mo 1.36 -1.02 -1.82", "Mo -1.43 -1.00 -1.80"]}, {"site": 5, "place": "at the step", "nearest_atoms": "2 Mo of the edge at 2.38 to 2.40 Å and 1 Mo of the foot at 2.49 Å", "beyond_the_edge_ang": 1.76, "above_the_edge_ang": 0.27, "energy_above_this_place's_lowest_in_the_relaxations_eV": {"PBEsol": 0.17}}, {"site": 6, "place": "at the step", "nearest_atoms": "2 Mo of the terrace at 2.41 to 2.42 Å and 1 Mo of the foot at 2.45 Å", "beyond_the_edge_ang": 2.98, "above_the_edge_ang": -0.46, "energy_above_this_place's_lowest_in_the_relaxations_eV": {"PBEsol": 0.21}}, {"site": 7, "place": "at the step", "nearest_atoms": "2 Mo of the edge at 2.30 to 2.33 Å", "beyond_the_edge_ang": 0.85, "above_the_edge_ang": 1.53, "energy_above_this_place's_lowest_in_the_relaxations_eV": {"PBEsol": 0.37}}], "clean_slab_in_PBEsol": {"work_function_eV": 4.45, "atom_of_the_terrace": {"neighbours_within_3.3_ang": 10, "filled_d_states'_centre_relative_to_the_Fermi_level_eV": -2.32}, "atom_of_the_foot": {"neighbours_within_3.3_ang": 12, "filled_d_states'_centre_relative_to_the_Fermi_level_eV": -2.53}, "atom_of_the_edge": {"neighbours_within_3.3_ang": 8, "filled_d_states'_centre_relative_to_the_Fermi_level_eV": -2.2}}, "bulk_lattices_ang": {"r²SCAN+rVV10": {"a": 3.149}, "PBEsol": {"a": 3.128}, "RPBE": {"a": 3.174}}, "run_times": ["r²SCAN+rVV10 fit of a bulk lattice, in VASP (1 atoms): 108 s on 16 vCPUs (AMD EPYC).", "PBEsol fit of a bulk lattice, in VASP (1 atoms): 34 s on 16 vCPUs (AMD EPYC).", "RPBE fit of a bulk lattice, in VASP (1 atoms): 27 s on 16 vCPUs (Intel Xeon).", "PBEsol relaxation of a slab, in VASP (23 atoms): 602 s on 16 vCPUs (AMD EPYC).", "PBEsol relaxation of a slab, in VASP, which ended unfinished, 5 runs (70 atoms): 1,044 to 1,631 s each on 32 vCPUs (AMD EPYC, Intel Xeon).", "PBEsol relaxation of a slab, in VASP, 9 runs (70 atoms): 572 to 2,864 s each on 32 vCPUs (AMD EPYC, Intel Xeon).", "PBEsol single point of a slab, in VASP, 6 runs (69 to 70 atoms): 595 to 1,593 s each on 32 vCPUs (AMD EPYC).", "r²SCAN+rVV10 single point of a slab, in VASP, 4 runs (70 atoms): 1,094 to 2,080 s each on 32 vCPUs (AMD EPYC).", "RPBE single point of a slab, in VASP, 4 runs (70 atoms): 783 to 1,342 s each on 32 vCPUs (AMD EPYC, Intel Xeon)."]}